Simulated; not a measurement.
{"series": "Sn at the Σ11 (113)[1-10] symmetric tilt boundary of fcc metals", "what_changes": "the host", "about": "These values are gathered from the members' own records, and the series may have further members that aren't given here. A pair of members is compared in the methods that have both. The methods disagree on it if two put it in opposite orders, each by more than any stated margin, and it's otherwise too close to tell if one is within that margin. Signs are counted likewise. A percentage is null where the mean size is within the margin. Agreement between methods doesn't show that they're right.", "quantities": [{"quantity": "segregation energy, in eV: the guest's lowest form at the boundary less its lowest in the bulk, so negative where it's bound", "methods_and_checks": ["r²SCAN relaxations, from a learned potential's search, with the other methods as single points on those structures, scaled to their own lattices. They're at 0 K, with one guest in a small periodic cell. In our tests on 14 cases in metals, twice the area moved the lowest segregation energy by 0.04 eV on average (6% of the mean size, and at most 0.20 eV), and the change in the work of separation by 0.05 eV on average (5% of the mean size, and at most 0.39 eV). Harder searches on other potentials found a form over 0.05 eV lower, in the bulk or at the boundary, in none of 40 random cases, and on the faces in 1 of 40. This sort missed its lab check, of segregation energies in metals. Differences between guests' enthalpies in one metal were off by 0.43 eV, or 139% of their measured size. The median of three of our higher-energy boundaries stood for a polycrystal. Ours is the lowest site's energy at 0 K, while a measurement is made hot, and averages over many sites."], "members": [{"member": "Rh", "r²SCAN": -0.29, "PBEsol": -0.32, "RPBE": -0.27}, {"member": "Ir", "r²SCAN": -0.45, "PBEsol": -0.48, "RPBE": -0.43}], "agreement": {"margin": 0.05, "all methods": {"on_each_member's_sign": {"agree": 2, "disagree": 0}, "on_each_pair's_order": {"agree": 1, "disagree": 0}}, "PBEsol against r²SCAN": {"on_each_member's_sign": {"agree": 2, "disagree": 0}, "on_each_pair's_order": {"agree": 1, "disagree": 0}, "mean_difference": -0.03, "mean_absolute_difference_as_percent_of_the_mean_size": 8.1, "mean_absolute_difference_in_changes_between_members_as_percent_of_their_mean_size": 0.0}, "RPBE against r²SCAN": {"on_each_member's_sign": {"agree": 2, "disagree": 0}, "on_each_pair's_order": {"agree": 1, "disagree": 0}, "mean_difference": 0.02, "mean_absolute_difference_as_percent_of_the_mean_size": 5.4, "mean_absolute_difference_in_changes_between_members_as_percent_of_their_mean_size": 0.0}}}, {"quantity": "change in the ideal work of separation, in eV for each guest, when the boundary is parted into two free faces, with the guest in its lowest form on or just under either face", "methods_and_checks": ["r²SCAN relaxations, from a learned potential's search, with the other methods as single points on those structures, scaled to their own lattices. They're at 0 K, with one guest in a small periodic cell. In our tests on 14 cases in metals, twice the area moved the lowest segregation energy by 0.04 eV on average (6% of the mean size, and at most 0.20 eV), and the change in the work of separation by 0.05 eV on average (5% of the mean size, and at most 0.39 eV). Harder searches on other potentials found a form over 0.05 eV lower, in the bulk or at the boundary, in none of 40 random cases, and on the faces in 1 of 40. This sort passed its lab check, of the sign of a guest's effect on cohesion in metals. Most of those measurements are loose, and the size of the change is unchecked."], "members": [{"member": "Rh", "r²SCAN": -1.33, "PBEsol": -1.43, "RPBE": -1.21}, {"member": "Ir", "r²SCAN": -2.62, "PBEsol": -2.7, "RPBE": -2.49}], "agreement": {"margin": 0.05, "all methods": {"on_each_member's_sign": {"agree": 2, "disagree": 0}, "on_each_pair's_order": {"agree": 1, "disagree": 0}}, "PBEsol against r²SCAN": {"on_each_member's_sign": {"agree": 2, "disagree": 0}, "on_each_pair's_order": {"agree": 1, "disagree": 0}, "mean_difference": -0.09, "mean_absolute_difference_as_percent_of_the_mean_size": 4.6, "mean_absolute_difference_in_changes_between_members_as_percent_of_their_mean_size": 1.6}, "RPBE against r²SCAN": {"on_each_member's_sign": {"agree": 2, "disagree": 0}, "on_each_pair's_order": {"agree": 1, "disagree": 0}, "mean_difference": 0.125, "mean_absolute_difference_as_percent_of_the_mean_size": 6.3, "mean_absolute_difference_in_changes_between_members_as_percent_of_their_mean_size": 0.8}}}]}